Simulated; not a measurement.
{"formula": "Fr2TaPo3O12", "space_group": "R-3m", "property": "Bader charges", "method": {"name": "r²SCAN, with Bader's analysis of the density", "program": "our DFT code", "known_error": "In our tests on over 100 crystals, our DFT code's and VASP's mean charges of an element differed by 0.01 e in the median, and by about 0.3 e at most, in perchlorates, where our DFT code's match a calculation with all the electrons."}, "notes": ["Sites are numbered by element in the order of the structure's list, and are given only where an element's atoms differ by 0.05 e or more.", "A Bader charge is not an oxidation state: in a salt it's usually smaller, and in an alloy it also counts how the atoms share the space.", "Our own script averages the atoms' charges, and gives any maximum of the density on a bond between two like atoms of a non-metal or metalloid to those atoms.", "Electrons between the atoms, as in an electride, count as an atom's unless the density has a maximum there.", "The values leave out spin–orbit coupling.", "The remaining notes are on the crystal's structure and ground state.", "Nearly all the compounds of Fr and Po from which the hull is built are copies of like elements' compounds, so a missing competing phase is likelier than usual."], "structure": {"cell": {"a": 7.667, "c": 18.453}, "sites": [["Fr", "6c", 0, 0, 0.3706], ["Ta", "3a", 0, 0, 0], ["Po", "9d", 0.5, 0, 0.5], ["O", "18h", 0.1235, 0.8765, 0.9401], ["O", "18h", 0.1306, 0.8694, 0.1937]], "relaxed_in": "r²SCAN", "starting_structure": "a guess, made by putting other elements into another crystal's structure, with its cell estimated from like compounds, by learned potentials and a fit to DFT's volumes"}, "values": {"mean_charges_e": {"Fr": 0.93, "Ta": 3.04, "Po": 2.95, "O": -1.15}, "charges_of_unlike_sites_e": {"O1": -1.17, "O2": -1.12}, "mean_basin_volumes_Å3": {"Fr": 40.9, "Ta": 9.1, "Po": 12.4, "O": 15.4}}, "ground_state": {"method": "r²SCAN", "program": "our DFT code", "energy_above_hull_meV_per_atom": 37, "magnetic_order": "none"}, "run_times": {"this_property": ["Our DFT code, r²SCAN single point with Bader charges (18 atoms, 7×7×7 k-mesh): 16 s on 16 vCPUs (Intel Xeon)."]}}